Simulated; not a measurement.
{"material": "Cmcm HfTe₅(010) on R-3c AlF₃(0001)", "family": "metals on semiconductors and insulators", "design": {"substrate": "AlF3", "film": "HfTe5", "fit": 1}, "method": "One abrupt interface between two stoichiometric slabs in vacuum, at 0 K, with the film strained to the substrate. Indices are on the axes of each space group's standard setting. Each crystal was relaxed beforehand in r²SCAN+rVV10 in VASP. The learned potential PET-MAD ranked its faces and endings, and with D3 chose the arrangement, and but for magnetic metals and some other magnets set the film's thinning and inner displacements and each slab's far face, which DFT holds as they are. r²SCAN+rVV10 in our DFT code (PAW, 480 eV, dipole correction) relaxed up to 6 Å on each side of the interface, and the same atoms of each slab alone, for up to three pairs of endings. The values are those of the pair with the highest work of separation less the cost of its two cuts, which is the potential's less what the bare slabs gain in DFT. Band edges are those of the unstrained bulk crystals in HSE06, plus any spin–orbit shift from r²SCAN in VASP, lined up by the atoms' potentials in each slab's middle, and followed to the interface along any field there.", "check_against_measurements": {"summary": "The barriers were compared with published measurements on 249 pairs, whatever face was measured and with a pair's two barriers related by its measured gap, and were 0.45 eV off for electrons and 0.53 for holes (root mean square), with the largest misses on wide gaps. Their differences between two substrates under one metal beat predicting none, though for electrons only narrowly without the gaps of over 5 eV, but those between two metals on one substrate didn't: they were 0.44 eV off against 0.38, though 70% of those measured at 0.2 eV or more had the right sign. The works were compared with those of 62 pairs, mostly from liquid drops on ceramics or glass and then raised by 28% (the median by which the solid metals' calculated surface energies exceed their liquids' measured surface tensions), and were 0.76 J/m² too high on average, most of all on nitrides, SiC and diamond, and their differences were worse than predicting none (1.04 against 0.54 J/m²). The dipole is unchecked. Where two metals' barriers were calculated to differ by 0.65 eV or more, the measured difference was typically a third of that, so a ranking of metals is the calculation's, and may not hold in real contacts. The 25 electron barriers that were calculated at 0.6 eV or less, with 1.5 eV or more for holes, were 0.5 eV too low on average. About a fifth of the library was added after this comparison: most of its magnets, ordered alloys and semimetals, every crystal of over 24 atoms, and those with Pr, Nd or a noble gas. Eleven electron barriers with those metals, seven of them Cr's, were then 0.77 eV off, or 0.43 without Cr on BN, which was 2.2 eV too low. Three more were stopped unfinished.", "properties": {"electron barrier": {"bar": "missed, with an error in a change of substrate of 0.63 eV, against a bar of 0.40 and 1.31 for predicting no change", "least_change_taken_as_resolved": "0.65 eV"}, "hole barrier": {"bar": "missed, with an error in a change of substrate of 0.80 eV, against a bar of 0.40 and 1.71 for predicting no change", "least_change_taken_as_resolved": "0.8 eV"}}, "failed": {"a barrier's change between two metals on one substrate": "an error of 0.44 eV, against a bar of 0.40 and 0.38 for predicting no change", "work of separation": "an error in a change of 1.04 J/m², against a bar of 0.45 and 0.54 for predicting no change"}}, "known_limit": "Against measurements of liquid metals on crystals with a gap, this method's works of separation did worse than predicting no change. They are those of ideal, clean faces, and can be many times the measured ones, above all on diamond, SiC and nitrides. Our DFT code often warns that a k-mesh, which is shifted off Γ, lacks the crystal's symmetry. For 107 bulk crystals with that warning, the HSE06 gaps were within 0.1 eV of VASP's. Its effect on the slabs is untested.", "warnings": ["Nothing tests how far the two crystals would react in time, or whether this interface could be grown. Other faces, endings or oxygen contents can give very different values."], "caution": "Some of these results are doubtful; see the notes after them.", "substrate": {"formula": "AlF3", "space_group": "R-3c", "lattice_lengths_A": [4.795, 4.795, 12.48], "face": "(0001)", "cells_in_the_ending": 2, "outer_planes_before_relaxing": "F₃, Al₂ at 1.0 Å, F₆ at 2.1 Å", "on_the_relaxed_bare_face": "each element's outermost atom lies at a depth of 0.0 Å for F and 1.3 Å for Al", "hse06_gap_eV": 10.75, "r2scan_rvv10_gap_without_spin_orbit_coupling_eV": 9.22, "spin_orbit_coupling_included": false, "bare_ionisation_energy_eV": 14.46, "bare_electron_affinity_eV": 3.71}, "film": {"formula": "HfTe5", "space_group": "Cmcm", "lattice_lengths_A": [3.994, 14.745, 13.71], "face": "(010)", "cells_in_the_ending": 1, "outer_planes_before_relaxing": "Te₂, HfTe at 1.5 Å, Te₂ at 2.1 Å", "on_the_relaxed_bare_face": "each element's outermost atom lies at a depth of 0.0 Å for Te and 1.7 Å for Hf", "note": "The lattice lengths are the unstrained crystal's, and the bare levels the strained film's.", "bare_work_function_eV": 4.82}, "fit": "2 cells of HfTe₅(010) on 6 of AlF₃(0001), with [100] along [1-100], in 119.5 Å² and 264 atoms; the film is strained by +4.9% and +4.0% in the plane and −1.8% along its normal", "values": {"electron_barrier_eV": 1.31, "hole_barrier_eV": 9.44, "work_of_separation_J_per_m2": 0.13, "shortest_distance_across_A": 3.25, "interface_dipole_eV": -0.2}, "standard_errors": {"work_of_separation_J_per_m2": 0.02, "electron_barrier_eV": 0.43, "hole_barrier_eV": 0.43, "interface_dipole_eV": 0.19, "shortest_distance_across_A": 0.03}, "definitions": {"electron_barrier_eV": "The substrate's conduction edge less the Fermi level.", "hole_barrier_eV": "The Fermi level less the substrate's valence edge.", "work_of_separation_J_per_m2": "The energy to part the interface into two relaxed slabs, with the film still strained.", "shortest_distance_across_A": "The shortest distance between an atom of the substrate and one of the film.", "interface_dipole_eV": "How far joining raises the film's levels against the substrate's, from where a common vacuum level puts them.", "standard_errors": "Rough allowances for tied endings, a field in a slab, charge in r²SCAN's bands or a semimetal's gap on the k-mesh. They aren't statistical, and leave out the method's own error."}, "search": ["the learned potential PET-MAD, with D3's dispersion, relaxed 64 placings of 2 pairs of endings, and has a work of separation of 0.24 J/m² for this one", "AlF₃(0001) is made neutral by a partly filled outer plane, and ends, before relaxing and in 2 cells of its face, in F₃, Al₂ at 1.0 Å, F₆ at 2.1 Å", "HfTe₅ ends, before relaxing and in one cell of its face, in Te₂, HfTe at 1.5 Å, Te₂ at 2.1 Å"], "other_endings": ["in the same DFT with AlF₃ ending in F, Al at 1.0 Å, F₅ at 2.1 Å, which ranks 0.00 J/m² behind: electron barrier 2.10 eV, hole barrier 8.64 eV, dipole −0.04 eV and work of separation 0.08 J/m², with a bare ionisation energy of 13.51 eV for AlF₃ and Te–F nearest across (its joined cell's furthest atom, of F, moved 2.10 Å; less sure, for a rearranged joined cell and a rearranged bare slab)", "another pair of endings ties with the first, in this ranking or in the potential's alone, so its values could have come first"], "bonding": "shortest distance across 3.25 Å (Te–F, the film's atom first); contacts within 1.17 times their covalent radii and 0.7 Å of both atoms' shortest: none", "structure": {"cell_A": [[-7.193, -4.153, 0.0], [7.193, -12.458, 0.0], [0.0, 0.0, 48.0]], "symbols": "F F F Al Al F F F F F F Al Al F F F F F F Al Al F F F F F F Al Al F F F F F F Al Al F F F F F F Al Al F F F F F F Al Al F F F F F F Al Al F F F F F F Al Al F F F F F F Al Al F F F F F F Al Al F F F F F F Al Al F F F F F F Al Al F F F F F F Al Al F F F F F F Al Al F F F F F F Al Al F F F F F F Al Al F F F F F F Al Al F F F F F F Al Al F F F F F F Al Al F F F F F F Al Al F F F F F F Al Al F F F F F F Al Al F F F F F F Al Al F F F F F F Al Al F F F F F F Al Al F F F F F F Al Al F F F Te Te Te Hf Te Te Te Te Hf Te Te Te Te Te Te Hf Te Te Te Te Hf Te Te Te Te Te Te Hf Te Te Te Te Hf Te Te Te Te Te Te Hf Te Te Te Te Hf Te Te Te", "substrate_atoms": 216, "positions_from_the_learned_potential_A": [[-2.36, -6.9, 6.94], [1.33, -8.23, 7.54], [2.72, -6.01, 7.15], [-2.38, -6.89, 8.55], [2.22, -7.05, 8.33], [0.88, -6.62, 9.44], [2.95, -8.28, 9.47], [0.94, -9.94, 9.5], [-1.5, -10.81, 9.35], [-1.94, -8.37, 9.34], [3.28, -5.86, 9.53], [0.04, -5.49, 10.51], [-2.48, -9.72, 10.48], [1.45, -8.56, 11.54], [-0.5, -6.91, 11.52], [1.46, -5.27, 11.56], [-3.34, -8.54, 11.53], [-2.88, -11.08, 11.56], [-0.98, -9.41, 11.49], [-0.01, -8.3, 12.57], [-4.79, -8.31, 12.59], [3.35, -8.03, 13.62], [2.88, -5.54, 13.62], [0.96, -7.19, 13.62], [-1.44, -8.03, 13.62], [0.48, -9.69, 13.62], [-1.44, -11.35, 13.62], [2.4, -6.92, 14.66], [-2.4, -6.92, 14.66], [1.44, -5.81, 15.7], [1.91, -8.31, 15.7], [3.84, -6.65, 15.7], [-0.96, -9.96, 15.7], [-2.88, -8.31, 15.7], [-0.96, -6.65, 15.7], [-0.0, -5.54, 16.74], [-2.4, -9.69, 16.74], [-3.84, -9.42, 17.78], [-1.91, -11.07, 17.78], [3.35, -8.58, 17.78], [0.96, -9.42, 17.78], [0.48, -6.92, 17.78], [-1.44, -8.58, 17.78], [2.4, -4.15, 18.82], [-0.0, -8.31, 18.82], [3.84, -7.19, 19.86], [1.91, -5.54, 19.86], [-3.35, -8.03, 19.86], [-0.96, -7.19, 19.86], [-0.48, -9.69, 19.86], [1.44, -8.03, 19.86], [2.4, -6.92, 20.9], [-2.4, -6.91, 20.87], [-1.45, -10.85, 21.96], [-1.89, -8.28, 21.92], [-3.82, -9.95, 22.0], [0.94, -6.65, 21.93], [2.87, -8.3, 21.99], [0.93, -9.96, 21.93], [-2.3, -9.65, 22.97], [-0.04, -5.54, 22.95], [-3.26, -8.5, 24.09], [-2.89, -10.97, 24.13], [-0.9, -9.37, 23.98], [1.46, -8.67, 24.08], [-0.56, -6.9, 23.99], [1.48, -5.33, 23.97], [-2.39, -12.45, 24.87], [0.1, -8.11, 25.12], [-0.71, -8.85, 26.38], [-2.39, -12.43, 26.49], [1.18, -7.09, 25.92], [-4.76, -2.75, 6.94], [-1.06, -4.08, 7.54], [0.32, -1.86, 7.15], [2.42, -15.2, 8.55], [-0.17, -2.9, 8.33], [-1.51, -2.47, 9.44], [0.56, -4.13, 9.47], [-1.46, -5.79, 9.5], [-3.9, -6.66, 9.35], [-4.33, -4.22, 9.34], [0.88, -1.7, 9.53], [4.84, -13.8, 10.51], [-4.87, -5.57, 10.48], [-0.95, -4.41, 11.54], [-2.9, -2.76, 11.52], [-0.93, -1.12, 11.56], [-5.74, -4.39, 11.53], [-5.27, -6.93, 11.56], [-3.38, -5.26, 11.49], [-2.41, -4.15, 12.57], [-7.18, -4.15, 12.59], [0.96, -3.88, 13.62], [0.48, -1.38, 13.62], [-1.44, -3.04, 13.62], [-3.84, -3.88, 13.62], [-1.91, -5.54, 13.62], [-3.84, -7.19, 13.62], [0.0, -2.77, 14.66], [-4.8, -2.77, 14.66], [-0.96, -1.66, 15.7], [-0.48, -4.15, 15.7], [1.44, -2.5, 15.7], [-3.35, -5.81, 15.7], [-5.28, -4.15, 15.7], [-3.35, -2.5, 15.7], [-2.4, -1.38, 16.74], [-4.8, -5.54, 16.74], [-6.24, -5.26, 17.78], [-4.31, -6.92, 17.78], [0.96, -4.43, 17.78], [-1.44, -5.26, 17.78], [-1.91, -2.77, 17.78], [-3.84, -4.43, 17.78], [0.0, -0.0, 18.82], [-2.4, -4.15, 18.82], [1.44, -3.04, 19.86], [-0.48, -1.38, 19.86], [-5.75, -3.88, 19.86], [-3.35, -3.04, 19.86], [-2.88, -5.54, 19.86], [-0.96, -3.88, 19.86], [0.0, -2.77, 20.87], [2.39, -15.22, 20.87], [-3.85, -6.69, 21.97], [-4.28, -4.15, 21.92], [-6.25, -5.77, 21.95], [-1.43, -2.49, 21.91], [0.5, -4.14, 21.95], [-1.5, -5.76, 21.95], [-4.78, -5.51, 22.92], [-2.45, -1.49, 22.97], [-5.72, -4.37, 24.04], [-5.39, -6.86, 24.03], [-3.44, -5.34, 24.1], [-0.83, -4.35, 24.08], [-2.85, -2.97, 23.87], [-0.97, -1.23, 24.08], [2.38, -4.14, 24.78], [-2.34, -4.31, 25.1], [-1.86, -5.62, 26.04], [2.27, -3.99, 26.39], [-2.84, -3.23, 26.28], [0.03, -11.06, 6.94], [3.73, -12.38, 7.54], [5.12, -10.16, 7.15], [0.02, -11.04, 8.55], [4.62, -11.2, 8.33], [3.28, -10.77, 9.44], [5.35, -12.43, 9.47], [3.34, -14.09, 9.5], [0.89, -14.96, 9.35], [0.46, -12.52, 9.34], [5.68, -10.01, 9.53], [2.44, -9.65, 10.51], [-0.08, -13.87, 10.48], [3.85, -12.71, 11.54], [1.9, -11.06, 11.52], [3.86, -9.42, 11.56], [-0.94, -12.69, 11.53], [-0.48, -15.23, 11.56], [1.42, -13.57, 11.49], [2.39, -12.45, 12.57], [-2.39, -12.46, 12.59], [5.75, -12.19, 13.62], [5.28, -9.69, 13.62], [3.35, -11.35, 13.62], [0.96, -12.19, 13.62], [2.88, -13.84, 13.62], [0.96, -15.5, 13.62], [4.8, -11.07, 14.66], [-0.0, -11.07, 14.66], [3.84, -9.96, 15.7], [4.31, -12.46, 15.7], [6.24, -10.8, 15.7], [1.44, -14.11, 15.7], [-0.48, -12.46, 15.7], [1.44, -10.8, 15.7], [2.4, -9.69, 16.74], [-0.0, -13.84, 16.74], [-1.44, -13.57, 17.78], [0.48, -15.23, 17.78], [5.75, -12.73, 17.78], [3.35, -13.57, 17.78], [2.88, -11.07, 17.78], [0.96, -12.73, 17.78], [4.8, -8.31, 18.82], [2.4, -12.46, 18.82], [6.24, -11.35, 19.86], [4.31, -9.69, 19.86], [-0.96, -12.19, 19.86], [1.44, -11.35, 19.86], [1.91, -13.84, 19.86], [3.84, -12.19, 19.86], [4.8, -11.08, 20.9], [-0.0, -11.07, 20.87], [0.93, -15.02, 21.96], [0.51, -12.46, 21.92], [-1.43, -14.12, 22.0], [3.36, -10.82, 21.97], [5.26, -12.47, 22.03], [3.31, -14.1, 21.92], [0.08, -13.82, 22.97], [2.35, -9.74, 22.97], [-0.87, -12.68, 24.09], [-0.55, -15.15, 24.15], [1.5, -13.61, 23.97], [3.85, -12.96, 24.14], [1.86, -11.12, 24.03], [3.84, -9.44, 24.04], [7.16, -12.47, 24.84], [2.47, -12.37, 25.15], [1.47, -12.97, 26.34], [0.07, -0.15, 26.46], [3.52, -11.36, 26.0], [4.43, -11.93, 41.04], [3.07, -9.56, 41.06], [-1.68, -5.49, 39.68], [1.94, -11.77, 39.38], [1.5, -6.86, 39.01], [-1.19, -2.17, 39.0], [0.6, -9.45, 37.92], [3.3, -14.11, 37.91], [0.15, -4.5, 37.55], [3.71, -10.68, 37.27], [1.27, -2.28, 35.89], [2.62, -4.66, 35.89], [2.63, -12.96, 33.83], [1.27, -10.58, 33.83], [0.04, -4.31, 32.51], [3.74, -10.72, 32.16], [3.32, -5.83, 31.85], [0.6, -1.12, 31.77], [2.41, -8.42, 30.72], [5.09, -13.06, 30.67], [1.95, -3.47, 30.37], [5.45, -9.54, 30.03], [-0.49, -3.39, 28.65], [0.83, -5.75, 28.81], [0.83, -14.0, 41.04], [-0.53, -11.64, 41.06], [1.91, -3.41, 39.68], [5.54, -9.69, 39.38], [-2.1, -8.93, 39.01], [-4.79, -4.24, 39.0], [4.2, -7.37, 37.92], [6.89, -12.03, 37.91], [-3.45, -6.58, 37.55], [0.11, -12.75, 37.27], [-2.33, -4.35, 35.89], [-0.97, -6.73, 35.89], [6.22, -10.88, 33.83], [4.86, -8.5, 33.83], [-3.56, -6.41, 32.51], [0.15, -12.8, 32.15], [-0.28, -7.9, 31.86], [-3.01, -3.19, 31.77], [-1.18, -10.49, 30.72], [1.48, -15.14, 30.66], [-1.66, -5.53, 30.38], [1.87, -11.63, 30.02], [-4.1, -5.45, 28.67], [-2.73, -7.78, 28.79]], "relaxed_positions_A": [[-2.36, -6.9, 6.94], [1.33, -8.23, 7.54], [2.72, -6.01, 7.15], [-2.38, -6.89, 8.55], [2.22, -7.05, 8.33], [0.88, -6.62, 9.44], [2.95, -8.28, 9.47], [0.94, -9.94, 9.5], [-1.5, -10.81, 9.35], [-1.94, -8.37, 9.34], [3.28, -5.86, 9.53], [0.04, -5.49, 10.51], [-2.48, -9.72, 10.48], [1.45, -8.56, 11.54], [-0.5, -6.91, 11.52], [1.46, -5.27, 11.56], [-3.34, -8.54, 11.53], [-2.88, -11.08, 11.56], [-0.98, -9.41, 11.49], [-0.01, -8.3, 12.57], [-4.79, -8.31, 12.59], [3.35, -8.03, 13.62], [2.88, -5.54, 13.62], [0.96, -7.19, 13.62], [-1.44, -8.03, 13.62], [0.48, -9.69, 13.62], [-1.44, -11.35, 13.62], [2.4, -6.92, 14.66], [-2.4, -6.92, 14.66], [1.44, -5.81, 15.7], [1.91, -8.31, 15.7], [3.84, -6.65, 15.7], [-0.96, -9.96, 15.7], [-2.88, -8.31, 15.7], [-0.96, -6.65, 15.7], [0.0, -5.54, 16.74], [-2.4, -9.69, 16.74], [-3.84, -9.42, 17.78], [-1.91, -11.07, 17.78], [3.35, -8.58, 17.78], [0.96, -9.42, 17.78], [0.48, -6.92, 17.78], [-1.44, -8.58, 17.78], [2.4, -4.15, 18.82], [0.0, -8.31, 18.82], [3.84, -7.19, 19.86], [1.91, -5.54, 19.86], [-3.35, -8.03, 19.86], [-0.96, -7.19, 19.86], [-0.48, -9.69, 19.86], [1.44, -8.03, 19.86], [2.4, -6.92, 20.93], [-2.4, -6.92, 20.9], [-1.44, -10.83, 21.97], [-1.92, -8.28, 21.93], [-3.81, -9.97, 22.01], [0.93, -6.64, 21.92], [2.87, -8.31, 21.97], [0.95, -9.96, 21.92], [-2.3, -9.65, 23.02], [-0.05, -5.53, 22.96], [-3.3, -8.53, 24.11], [-2.87, -11.0, 24.14], [-0.9, -9.35, 23.98], [1.47, -8.66, 24.06], [-0.52, -6.91, 23.97], [1.48, -5.28, 23.9], [-2.4, -12.47, 24.92], [0.2, -8.04, 25.16], [-0.46, -8.9, 26.39], [-2.43, -12.43, 26.53], [1.3, -6.95, 25.79], [-4.76, -2.75, 6.94], [-1.06, -4.08, 7.54], [0.32, -1.86, 7.15], [2.42, -15.2, 8.55], [-0.17, -2.9, 8.33], [-1.51, -2.47, 9.44], [0.56, -4.13, 9.47], [-1.46, -5.79, 9.5], [-3.9, -6.66, 9.35], [-4.33, -4.22, 9.34], [0.88, -1.7, 9.53], [4.84, -13.8, 10.51], [-4.87, -5.57, 10.48], [-0.95, -4.41, 11.54], [-2.9, -2.76, 11.52], [-0.93, -1.12, 11.56], [-5.74, -4.39, 11.53], [-5.27, -6.93, 11.56], [-3.38, -5.26, 11.49], [-2.41, -4.15, 12.57], [-7.18, -4.15, 12.59], [0.96, -3.88, 13.62], [0.48, -1.38, 13.62], [-1.44, -3.04, 13.62], [-3.84, -3.88, 13.62], [-1.91, -5.54, 13.62], [-3.84, -7.19, 13.62], [0.0, -2.77, 14.66], [-4.8, -2.77, 14.66], [-0.96, -1.66, 15.7], [-0.48, -4.15, 15.7], [1.44, -2.5, 15.7], [-3.35, -5.81, 15.7], [-5.28, -4.15, 15.7], [-3.35, -2.5, 15.7], [-2.4, -1.38, 16.74], [-4.8, -5.54, 16.74], [-6.24, -5.26, 17.78], [-4.31, -6.92, 17.78], [0.96, -4.43, 17.78], [-1.44, -5.26, 17.78], [-1.91, -2.77, 17.78], [-3.84, -4.43, 17.78], [0.0, 0.0, 18.82], [-2.4, -4.15, 18.82], [1.44, -3.04, 19.86], [-0.48, -1.38, 19.86], [-5.75, -3.88, 19.86], [-3.35, -3.04, 19.86], [-2.88, -5.54, 19.86], [-0.96, -3.88, 19.86], [0.0, -2.76, 20.9], [2.39, -15.23, 20.9], [-3.86, -6.67, 21.95], [-4.31, -4.16, 21.93], [-6.24, -5.79, 21.96], [-1.43, -2.48, 21.9], [0.49, -4.15, 21.93], [-1.49, -5.76, 21.94], [-4.78, -5.52, 22.97], [-2.45, -1.5, 23.0], [-5.74, -4.4, 24.08], [-5.37, -6.88, 24.04], [-3.43, -5.33, 24.08], [-0.85, -4.35, 24.05], [-2.84, -2.97, 23.85], [-0.97, -1.21, 24.1], [2.36, -4.16, 24.84], [-2.33, -4.33, 25.13], [-1.78, -5.67, 25.96], [2.2, -4.0, 26.43], [-2.89, -3.23, 26.23], [0.03, -11.06, 6.94], [3.73, -12.38, 7.54], [5.12, -10.16, 7.15], [0.02, -11.04, 8.55], [4.62, -11.2, 8.33], [3.28, -10.77, 9.44], [5.35, -12.43, 9.47], [3.34, -14.09, 9.5], [0.89, -14.96, 9.35], [0.46, -12.52, 9.34], [5.68, -10.01, 9.53], [2.44, -9.65, 10.51], [-0.08, -13.87, 10.48], [3.85, -12.71, 11.54], [1.9, -11.06, 11.52], [3.86, -9.42, 11.56], [-0.94, -12.69, 11.53], [-0.48, -15.23, 11.56], [1.42, -13.57, 11.49], [2.39, -12.45, 12.57], [-2.39, -12.46, 12.59], [5.75, -12.19, 13.62], [5.28, -9.69, 13.62], [3.35, -11.35, 13.62], [0.96, -12.19, 13.62], [2.88, -13.84, 13.62], [0.96, -15.5, 13.62], [4.8, -11.07, 14.66], [0.0, -11.07, 14.66], [3.84, -9.96, 15.7], [4.31, -12.46, 15.7], [6.24, -10.8, 15.7], [1.44, -14.11, 15.7], [-0.48, -12.46, 15.7], [1.44, -10.8, 15.7], [2.4, -9.69, 16.74], [0.0, -13.84, 16.74], [-1.44, -13.57, 17.78], [0.48, -15.23, 17.78], [5.75, -12.73, 17.78], [3.35, -13.57, 17.78], [2.88, -11.07, 17.78], [0.96, -12.73, 17.78], [4.8, -8.31, 18.82], [2.4, -12.46, 18.82], [6.24, -11.35, 19.86], [4.31, -9.69, 19.86], [-0.96, -12.19, 19.86], [1.44, -11.35, 19.86], [1.91, -13.84, 19.86], [3.84, -12.19, 19.86], [4.8, -11.09, 20.93], [-0.0, -11.07, 20.9], [0.93, -15.0, 21.94], [0.48, -12.47, 21.92], [-1.42, -14.13, 22.0], [3.36, -10.81, 21.95], [5.25, -12.48, 22.02], [3.33, -14.11, 21.91], [0.08, -13.82, 23.0], [2.36, -9.73, 22.99], [-0.89, -12.72, 24.11], [-0.53, -15.18, 24.12], [1.51, -13.61, 23.96], [3.84, -12.96, 24.14], [1.87, -11.12, 24.0], [3.85, -9.43, 24.02], [7.15, -12.48, 24.92], [2.49, -12.33, 25.17], [1.42, -12.87, 26.3], [0.0, -0.08, 26.52], [3.58, -11.3, 25.92], [4.41, -11.93, 41.08], [3.05, -9.56, 41.1], [-1.7, -5.49, 39.72], [1.93, -11.77, 39.42], [1.48, -6.86, 39.05], [-1.21, -2.17, 39.04], [0.59, -9.45, 37.96], [3.28, -14.11, 37.95], [0.13, -4.5, 37.59], [3.69, -10.68, 37.31], [1.25, -2.28, 35.93], [2.61, -4.66, 35.93], [2.61, -12.96, 33.87], [1.25, -10.58, 33.87], [0.06, -4.39, 32.48], [3.73, -10.73, 32.22], [3.27, -5.79, 31.86], [0.57, -1.13, 31.78], [2.39, -8.42, 30.78], [5.05, -13.02, 30.71], [1.92, -3.47, 30.37], [5.48, -9.61, 30.08], [-0.51, -3.36, 28.65], [0.81, -5.75, 28.83], [0.82, -14.0, 41.08], [-0.55, -11.64, 41.1], [1.9, -3.41, 39.72], [5.52, -9.69, 39.42], [-2.11, -8.93, 39.05], [-4.81, -4.24, 39.04], [4.18, -7.37, 37.96], [6.88, -12.03, 37.95], [-3.46, -6.58, 37.59], [0.1, -12.75, 37.31], [-2.35, -4.35, 35.93], [-0.99, -6.73, 35.93], [6.21, -10.88, 33.87], [4.85, -8.5, 33.87], [-3.52, -6.49, 32.48], [0.13, -12.8, 32.22], [-0.34, -7.86, 31.87], [-3.02, -3.19, 31.77], [-1.2, -10.5, 30.77], [1.45, -15.1, 30.7], [-1.68, -5.53, 30.37], [1.88, -11.68, 30.08], [-4.15, -5.44, 28.66], [-2.75, -7.79, 28.77]], "largest_force_eV_per_A": 0.105}, "notes_on_the_results": {"warnings": ["AlF₃'s bare levels, and so the dipole, are those of its partly filled plane, and may be far from a real surface's. So may the line-up, where the crystals hardly bond.", "HfTe₅ has few states at its Fermi level, which its faces, strain or doping can therefore move, and it's calculated without spin–orbit coupling. On this k-mesh its slab shows a gap of 0.35 eV, within which that level is unsure, and the standard errors allow half of it.", "The joined cell has rearranged, moving an atom of F in AlF₃ by 1.8 Å, and another search could end elsewhere.", "Alone, the slab of AlF₃ has rearranged, moving an atom of F by 1.6 Å, much as in the joined cell. Its bare levels are that slab's, and the work is measured against it."]}, "run_times": ["structure search with the learned potential PET-MAD and D3 (264 atoms): 1,238 s on 16 vCPUs (AMD EPYC).", "r²SCAN+rVV10 potentials and edges of a bulk crystal in our DFT code (8 atoms): 9 s on 16 vCPUs (AMD EPYC).", "HSE06 band edges of a bulk crystal in our DFT code (8 atoms): 10 s on 16 vCPUs (Intel Xeon).", "r²SCAN+rVV10 relaxation of a slab in our DFT code, 5 runs (48 to 264 atoms): 44 to 1,671 s each on 16 vCPUs (AMD EPYC, Intel Xeon).", "r²SCAN+rVV10 single point of a slab in our DFT code, 3 runs (216 to 264 atoms): 173 to 553 s each on 60 vCPUs (AMD EPYC, Intel Xeon).", "r²SCAN+rVV10 single point of a slab in our DFT code, 3 runs (48 to 216 atoms): 194 to 313 s each on 16 vCPUs (Intel Xeon)."]}